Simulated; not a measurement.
{"formula": "Cs7TaO6", "space_group": "Ibam", "property": "orbital make-up of the electronic states", "method": {"name": "r²SCAN+rVV10, with Löwdin's projections of the states", "program": "our DFT code", "known_error": "In our tests on 61 crystals, our DFT code and VASP agreed within 0.05 eV on a centre and 1 point on a share nine times in ten, but another choice of orbitals often changes a share by 10 to 60% of itself, and typically moves a centre by 0.1 eV, or by 0.3 for an early metal's d and 0.7 for a metal's p."}, "notes": ["Our DFT code projects the states on free atoms' orbitals, made orthogonal by Löwdin's method, and our own script averages over energy, so counts and shares are approximate.", "A shell's centre is the mean energy of the middle 80% of its filled states, over all its element's atoms, and its marks are the means around their 10% and 90% points. Its count includes its share of the bonds, so a formally empty shell has one too.", "What a shell has below the lowest energy that is counted, as in the 2s bands of N, O and F, is left out, so its count can be short.", "Energies are from the valence-band top, and states are counted down to −12 eV, or −17 for Cs 5p. A shell may have gaps between its marks, so its centre is a mean and needn't be a level. Weight in a distant band can pull a mark far out, and the centre too.", "The shares of the highest filled and the lowest empty state are means over any states that are degenerate with them. Those within 0.3 eV can differ, since a flatter band nearby can outweigh that state.", "The empty d shell of Cs isn't projected on, so the other atoms' shares take in part of that weight.", "These states are calculated without spin–orbit coupling, which would split Cs 5p and Ta 5d.", "The remaining notes are on the crystal's structure and ground state.", "The gap in r²SCAN+rVV10 is typically 20 to 30% too narrow, by our tests."], "caution": "Some of these results are doubtful; see the notes after them.", "structure": {"cell": {"a": 7.492, "b": 13.285, "c": 15.281}, "sites": [["Cs", "4a", 0, 0, 0.25], ["Cs", "8j", 0.2387, 0.0272, 0], ["Cs", "16k", 0.1682, 0.2712, 0.1217], ["Ta", "4b", 0.5, 0, 0.25], ["O", "8j", 0.0621, 0.8348, 0], ["O", "16k", 0.1477, 0.4193, 0.3177]], "relaxed_in": "r²SCAN+rVV10", "starting_structure": "a guess, made by putting other elements into another crystal's structure, and relaxing or resizing it with learned potentials"}, "values": {"filled_shells": {"Cs 5p": {"electrons_per_atom": 5.9, "centre_eV": -8.67, "lower_mark_eV": -9.5, "upper_mark_eV": -7.9}, "Ta 5d": {"electrons_per_atom": 2.6, "centre_eV": -4.31, "lower_mark_eV": -5.2, "upper_mark_eV": -4.1}, "O 2p": {"electrons_per_atom": 5.2, "centre_eV": -2.33, "lower_mark_eV": -4.4, "upper_mark_eV": -0.2}}, "shares_within_0.3_eV_of_the_valence_band_top_percent": {"O 2p": 89, "the rest": 11}, "shares_within_0.3_eV_of_the_conduction_band_bottom_percent": {"O 2p": 2, "Ta 5d": 1, "the rest": 96}, "shares_of_the_highest_filled_state_percent": {"O 2p": 90, "the rest": 10}, "shares_of_the_lowest_empty_state_percent": {"Ta 5d": 1, "the rest": 99}}, "ground_state": {"method": "r²SCAN+rVV10", "program": "our DFT code", "energy_above_hull_meV_per_atom": 0, "magnetic_order": "none"}, "notes_on_the_results": {"notes": ["The highest energy at which Cs 5p holds most of the states is −7.77 eV, and the next band begins 3.20 eV above that.", "The rest of the states lies in shells that aren't named, such as most elements' outer s, or in no orbital, as between the atoms. At the conduction-band bottom it is so large that the named shells are a poor description. Most metals' empty p shells aren't projected on, so their neighbours' counts and shares take in part of that weight."]}, "run_times": {"this_property": ["Our DFT code, r²SCAN+rVV10 single point with density of states (28 atoms, 4×4×4 k-mesh, 9×9×9 k-mesh for the density of states): 3.5 min on 16 vCPUs (Intel Xeon)."]}}